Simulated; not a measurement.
{"title": "A radical breaks one of a surface atom's bonds (the etchant: H; the surface: Ge(111), with one Cl on each top Ge atom; the site: 1; the bond: to *Ge (a back bond); the atom's end groups: Cl₃; the atom's bonds to the solid: 1; the atom that the radical attacks: the reacting one; the earlier steps: 2 × Cl₂)", "sort": "a radical breaks one of a surface atom's bonds", "series": [{"series": "A radical breaks one of a surface atom's bonds (the surface: Ge(111), with one Cl on each top Ge atom; the site: 1; the bond: to *Ge (a back bond); the atom's end groups: Cl₃; the atom's bonds to the solid: 1; the atom that the radical attacks: the reacting one; the earlier steps: 2 × Cl₂)", "what_changes": "the etchant", "here": "H"}, {"series": "A radical breaks one of a surface atom's bonds (the etchant: H; the atom's end groups: Cl₃; the atom's bonds to the solid: 1; the atom that the radical attacks: the reacting one; the earlier steps: 2 × Cl₂; the kind of bond: one to the solid)", "what_changes": "the surface and its site", "here": "Ge(111), with one Cl on each top Ge atom; site 1; (*Ge)GeCl₃; bond to *Ge (a back bond)"}, {"series": "A radical breaks one of a surface atom's bonds (the etchant: H; the surface: Ge(111), with one Cl on each top Ge atom; the site: 1; the atom's end groups at first: Cl; the atom that the radical attacks: the reacting one; the kind of bond: one to the solid; the earlier steps' gas: Cl₂)", "what_changes": "the number of earlier steps on that atom", "here": "2, (*Ge)GeCl₃, bond to *Ge (a back bond)"}, {"series": "A radical breaks one of a surface atom's bonds (the etchant: H; the surface: Ge(111), with one X on each top Ge atom; the site: 1; the bond: to *Ge (a back bond); the atom's end groups: X₃; the atom's bonds to the solid: 1; the atom that the radical attacks: the reacting one; the earlier steps: 2 × X₂)", "what_changes": "the halogen X", "here": "Cl"}], "method": "The structures were to be converged with r²SCAN+rVV10 on a slab, in the DFT code, after any search for them with a learned potential.", "no_result": "The step wasn't searched, since the product of the earlier step (*Ge)₃GeCl + Cl₂(g) → (*Ge)₂GeCl₂ + *GeCl rearranged as it relaxed. ", "run_times": ["search for the lowest product with the learned potential PET-MAD and D3(BJ), 2 runs (74 atoms): 230 to 250 s each on 16 vCPUs (AMD EPYC).", "r²SCAN+rVV10 relaxation, with the learned potential PET-MAD choosing the steps, 3 runs (72 to 74 atoms): 84 to 90 s each on 16 vCPUs (AMD EPYC, Intel Xeon).", "r²SCAN+rVV10 single point, with a search for lower electronic states, 3 runs (72 to 74 atoms): 91 to 204 s each on 16 vCPUs (AMD EPYC, Intel Xeon).", "r²SCAN+rVV10 relaxation of a molecule in the DFT code, with the learned potential PET-MAD choosing the steps (2 atoms): 10 s on 8 vCPUs (AMD EPYC).", "r²SCAN+rVV10 single point of a molecule in the DFT code, with a search for lower electronic states (2 atoms): 13 s on 8 vCPUs (AMD EPYC)."]}